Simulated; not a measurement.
{"material": "perovskite SrTiO₃ with 5 Sn for Ti in 8 formula units, with its cations in a quasi-random order, stress-free", "wanted": "its energy against competing phases", "series": ["perovskite SrTiO₃ with 5 M for Ti in 8 formula units, with its cations in a quasi-random order, stress-free: M changes", "perovskite SrTiO₃ with n times 1 Sn for Ti, with its cations in a quasi-random order, stress-free: the share changes", "perovskite ATiO₃ with 5 Sn for Ti in 8 formula units, with its cations in a quasi-random order, stress-free: A changes"], "method": "Plane-wave PAW DFT in VASP 6.6.1 (a patched build, r10), at 0 K and without spin, in a neutral periodic cell, Sr₈Ti₃Sn₅O₂₄. It has a cutoff of 600 eV, mostly the GW potentials, a correction for Pulay stress, and 8 k-points, moved a quarter of a step off Γ. Its cations' order is the one in that cell whose pair correlations are nearest to a random alloy's. The learned potential PET-MAD searched for distortions from 34 shaken starts, and PBEsol relaxed its lowest 3 minima and went on from the lowest. As the cell repeats, its remaining Ti atoms form endless sheets of sites under 4 Å apart. Each functional relaxed the atoms and the lattice itself, and went on downhill wherever a vibration at Γ was unstable, alone or with a strain, whose stiffness was taken from the learned potential. So only distortions with this cell's period were tried. Each other phase has its own search and relaxations, in a cell and on a k-mesh of its own. HSE06's energies are for the r²SCAN+rVV10 structures, as PBEsol's on a fine k-mesh plus the hybrid's change from it on a coarse one.", "definitions": "A formula unit is that of the undoped host, SrTiO₃, with its share of any added or missing atoms. Energies have no zero-point or thermal part, and no surfaces. A cell's framework is the bonds of the cations on Ti's sites, up to 1.3 times each one's mean length. The cell counts as its phase while it keeps most of the ideal framework's bonds, gains few others, and keeps roughly its shape, so it may be tilted, distorted, or rebuilt around a dopant. Coordinations are Hoppe's effective ones. Other compounds of these elements, which weren't tried, may lie lower.", "known_errors": ["These energies have no check against measurements for such oxides.", "In four cases, finer k-meshes moved these energies by up to 1.5 meV per formula unit (6% of that difference), and HSE06's by up to 4 meV (1% of that one).", "A doped cell is one arrangement, and not an average over them. So the arrangement, and the cell's shape, can decide the sign of a change, and of a trend with the share.", "The learned potential slightly favours polar forms. Of the first 135 cells that were searched again from another seed, two ended lower, by 1 and 4 meV per formula unit. "], "a_formula_unit_could_split_into": {"perovskite SrTiO₃": 0.375, "perovskite SrSnO₃": 0.625}, "its energy over the compounds into which it could split, in meV per formula unit": {"r²SCAN+rVV10": 30.5, "PBEsol": 35.7, "LDA": 37.1, "HSE06": 35.6, "methods_agree_on_the_sign": "yes"}, "each_phase_in_r²SCAN+rVV10": {"perovskite": {"space_group": "P1", "a_b_c_A": [3.996, 3.978, 3.984], "volume_per_formula_unit_A3": 63.33, "mean_bond_A_and_coordination": {"Sr": [2.717, 9.8], "Ti": [1.955, 5.7], "Sn": [2.045, 6.0]}, "framework's_bonds": {"ideal": 48, "lost": 0, "new": 0}, "largest_shift_from_an_ideal_site_A": 0.47, "HSE06_gap_eV": 4.38}, "perovskite SrTiO₃": {"space_group": "Cc", "a_b_c_A": [3.899, 3.899, 3.894], "volume_per_formula_unit_A3": 59.2, "mean_bond_A_and_coordination": {"Sr": [2.743, 11.7], "Ti": [1.949, 5.9]}, "framework's_bonds": {"ideal": 24, "lost": 0, "new": 0}, "largest_shift_from_an_ideal_site_A": 0.13, "HSE06_gap_eV": 3.49}, "perovskite SrSnO₃": {"space_group": "Pnma", "a_b_c_A": [4.039, 4.039, 4.034], "volume_per_formula_unit_A3": 65.81, "mean_bond_A_and_coordination": {"Sr": [2.672, 8.4], "Sn": [2.057, 6.0]}, "framework's_bonds": {"ideal": 24, "lost": 0, "new": 0}, "largest_shift_from_an_ideal_site_A": 0.4, "HSE06_gap_eV": 3.63}}, "run_times": ["a search with the learned potential PET-MAD, 3 runs (20 to 40 atoms): 63 to 206 s each on 16 vCPUs (AMD EPYC, Intel Xeon).", "PBEsol relaxation in VASP, 5 runs (40 atoms): 401 to 1,274 s each on 32 vCPUs (AMD EPYC, Intel Xeon).", "PBEsol forces on displaced atoms in VASP, 13 runs (40 atoms): 1,748 to 3,113 s each on 32 vCPUs (AMD EPYC).", "r²SCAN+rVV10 relaxation in VASP, 3 runs (40 atoms): 1,149 to 1,996 s each on 32 vCPUs (AMD EPYC, Intel Xeon).", "PBEsol permittivity and Born charges by perturbation theory in VASP, 2 runs (40 atoms): 1,682 to 3,108 s each on 32 vCPUs (AMD EPYC, Intel Xeon).", "r²SCAN+rVV10 forces on displaced atoms in VASP, 13 runs (40 atoms): 728 to 1,720 s each on 32 vCPUs (AMD EPYC, Intel Xeon).", "r²SCAN+rVV10 relaxation under constant forces in VASP, 8 runs (40 atoms): 913 to 1,526 s each on 32 vCPUs (AMD EPYC, Intel Xeon).", "r²SCAN+rVV10 levels on a fine mesh in VASP (40 atoms): 783 s on 32 vCPUs (Intel Xeon).", "PBEsol relaxation under constant forces in VASP, 2 runs (40 atoms): 413 to 602 s each on 32 vCPUs (AMD EPYC).", "PBEsol levels on a fine mesh in VASP, 2 runs (40 atoms): 482 to 795 s each on 32 vCPUs (AMD EPYC, Intel Xeon).", "LDA relaxation in VASP (40 atoms): 386 s on 32 vCPUs (Intel Xeon).", "LDA forces on displaced atoms in VASP, 5 runs (40 atoms): 218 to 2,286 s each on 32 vCPUs (AMD EPYC, Intel Xeon).", "LDA permittivity and Born charges by perturbation theory in VASP (40 atoms): 2,491 s on 32 vCPUs (AMD EPYC).", "LDA relaxation under constant forces in VASP, 2 runs (40 atoms): 302 to 795 s each on 32 vCPUs (Intel Xeon).", "LDA levels on a fine mesh in VASP (40 atoms): 753 s on 32 vCPUs (AMD EPYC).", "HSE06 single point in VASP, 3 runs (20 to 40 atoms): 371 to 1,167 s each on 32 vCPUs (AMD EPYC, Intel Xeon).", "dielectric-dependent hybrid single point in VASP (40 atoms): 1,223 s on 32 vCPUs (AMD EPYC).", "PBEsol relaxation in VASP, 4 runs (20 atoms): 125 to 316 s each on 16 vCPUs (AMD EPYC, Intel Xeon).", "PBEsol forces on displaced atoms in VASP, 4 runs (20 atoms): 845 to 1,289 s each on 16 vCPUs (AMD EPYC).", "r²SCAN+rVV10 relaxation in VASP, 3 runs (20 atoms): 293 to 1,237 s each on 16 vCPUs (AMD EPYC).", "PBEsol permittivity and Born charges by perturbation theory in VASP, 2 runs (20 atoms): 1,308 to 2,349 s each on 16 vCPUs (AMD EPYC).", "r²SCAN+rVV10 forces on displaced atoms in VASP, 6 runs (20 atoms): 593 to 982 s each on 16 vCPUs (AMD EPYC).", "LDA relaxation in VASP, 2 runs (20 atoms): 261 to 856 s each on 16 vCPUs (AMD EPYC).", "LDA forces on displaced atoms in VASP, 4 runs (20 atoms): 135 to 669 s each on 16 vCPUs (AMD EPYC).", "PBEsol levels on a fine mesh in VASP, 2 runs (20 atoms): 176 to 277 s each on 16 vCPUs (AMD EPYC)."]}